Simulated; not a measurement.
{"material": "P-3m1 Sb₂Te(0001) on Cm ScAl₃N₄(010) [wurtzite (11-20)]", "family": "metals on semiconductors and insulators", "design": {"substrate": "ScAl3N4", "film": "Sb2Te", "fit": 1}, "method": "One abrupt interface between two stoichiometric slabs in vacuum, at 0 K, with the film strained to the substrate. Indices are on the axes of each space group's standard setting. Each crystal was relaxed beforehand in r²SCAN+rVV10 in VASP. The learned potential PET-MAD ranked its faces and endings, and with D3 chose the arrangement, and but for magnetic metals and some other magnets set the film's thinning and inner displacements and each slab's far face, which DFT holds as they are. r²SCAN+rVV10 in our DFT code (PAW, 480 eV, dipole correction) relaxed up to 6 Å on each side of the interface, and the same atoms of each slab alone, for up to three pairs of endings. The values are those of the pair with the highest work of separation less the cost of its two cuts, which is the potential's less what the bare slabs gain in DFT. Band edges are those of the unstrained bulk crystals in HSE06, plus any spin–orbit shift from r²SCAN in VASP, lined up by the atoms' potentials in each slab's middle, and followed to the interface along any field there.", "check_against_measurements": {"summary": "The barriers were compared with published measurements on 249 pairs, whatever face was measured and with a pair's two barriers related by its measured gap, and were 0.45 eV off for electrons and 0.53 for holes (root mean square), with the largest misses on wide gaps. Their differences between two substrates under one metal beat predicting none, though for electrons only narrowly without the gaps of over 5 eV, but those between two metals on one substrate didn't: they were 0.44 eV off against 0.38, though 70% of those measured at 0.2 eV or more had the right sign. The works were compared with those of 62 pairs, mostly from liquid drops on ceramics or glass and then raised by 28% (the median by which the solid metals' calculated surface energies exceed their liquids' measured surface tensions), and were 0.76 J/m² too high on average, most of all on nitrides, SiC and diamond, and their differences were worse than predicting none (1.04 against 0.54 J/m²). The dipole is unchecked. Where two metals' barriers were calculated to differ by 0.65 eV or more, the measured difference was typically a third of that, so a ranking of metals is the calculation's, and may not hold in real contacts. The 25 electron barriers that were calculated at 0.6 eV or less, with 1.5 eV or more for holes, were 0.5 eV too low on average. About a fifth of the library was added after this comparison: most of its magnets, ordered alloys and semimetals, every crystal of over 24 atoms, and those with Pr, Nd or a noble gas. Eleven electron barriers with those metals, seven of them Cr's, were then 0.77 eV off, or 0.43 without Cr on BN, which was 2.2 eV too low. Three more were stopped unfinished.", "properties": {"electron barrier": {"bar": "missed, with an error in a change of substrate of 0.63 eV, against a bar of 0.40 and 1.31 for predicting no change", "least_change_taken_as_resolved": "0.65 eV"}, "hole barrier": {"bar": "missed, with an error in a change of substrate of 0.80 eV, against a bar of 0.40 and 1.71 for predicting no change", "least_change_taken_as_resolved": "0.8 eV"}}, "failed": {"a barrier's change between two metals on one substrate": "an error of 0.44 eV, against a bar of 0.40 and 0.38 for predicting no change", "work of separation": "an error in a change of 1.04 J/m², against a bar of 0.45 and 0.54 for predicting no change"}}, "known_limit": "Against measurements of liquid metals on crystals with a gap, this method's works of separation did worse than predicting no change. They are those of ideal, clean faces, and can be many times the measured ones, above all on diamond, SiC and nitrides. Our DFT code often warns that a k-mesh, which is shifted off Γ, lacks the crystal's symmetry. For 107 bulk crystals with that warning, the HSE06 gaps were within 0.1 eV of VASP's. Its effect on the slabs is untested.", "warnings": ["ScAl₃N₄ is a small ordered cell, which stands for a crystal whose mixed atoms are usually disordered. Its gap and band edges may differ from a random one's by a few tenths of an eV.", "Nothing tests how far the two crystals would react in time, or whether this interface could be grown. Other faces, endings or oxygen contents can give very different values."], "caution": "Some of these results are doubtful; see the notes after them.", "substrate": {"formula": "ScAl3N4", "space_group": "Cm", "lattice_lengths_A": [11.554, 3.202, 5.592], "face": "(010)", "cells_in_the_ending": 1, "outer_planes_before_relaxing": "ScAl₃N₄, ScAl₃N₄ at 1.6 Å", "on_the_relaxed_bare_face": "each element's outermost atom lies at a depth of 0.0 Å for Sc, 0.1 Å for N and 0.4 Å for Al", "hse06_gap_eV": 5.04, "r2scan_rvv10_gap_without_spin_orbit_coupling_eV": 4.23, "spin_orbit_coupling_included": false, "bare_ionisation_energy_eV": 6.02, "bare_electron_affinity_eV": 0.98}, "film": {"formula": "Sb2Te", "space_group": "P-3m1", "lattice_lengths_A": [4.316, 4.316, 17.768], "face": "(0001)", "cells_in_the_ending": 1, "outer_planes_before_relaxing": "Sb, Sb at 1.5 Å", "on_the_relaxed_bare_face": "each element's outermost atom lies at a depth of 0.0 Å for Sb and 7.9 Å for Te", "note": "The lattice lengths are the unstrained crystal's, and the bare levels the strained film's.", "bare_work_function_eV": 4.38}, "fit": "7 cells of Sb₂Te(0001) on 2 of ScAl₃N₄(010), with [1-540] along [001], in 113.1 Å² and 255 atoms; the film is strained by +2.2% and −2.1% in the plane and +0.2% along its normal", "values": {"electron_barrier_eV": 2.72, "hole_barrier_eV": 2.32, "work_of_separation_J_per_m2": 0.56, "shortest_distance_across_A": 2.23, "interface_dipole_eV": 0.68}, "standard_errors": {"electron_barrier_eV": 0.07, "hole_barrier_eV": 0.07, "interface_dipole_eV": 0.07}, "definitions": {"electron_barrier_eV": "The substrate's conduction edge less the Fermi level.", "hole_barrier_eV": "The Fermi level less the substrate's valence edge.", "work_of_separation_J_per_m2": "The energy to part the interface into two relaxed slabs, with the film still strained.", "shortest_distance_across_A": "The shortest distance between an atom of the substrate and one of the film.", "interface_dipole_eV": "How far joining raises the film's levels against the substrate's, from where a common vacuum level puts them.", "standard_errors": "Rough allowances for tied endings, a field in a slab, charge in r²SCAN's bands or a semimetal's gap on the k-mesh. They aren't statistical, and leave out the method's own error."}, "search": ["the learned potential PET-MAD, with D3's dispersion, relaxed 64 placings of 2 pairs of endings, and has a work of separation of 0.63 J/m² for this one", "ScAl₃N₄ ends, before relaxing and in one cell of its face, in ScAl₃N₄, ScAl₃N₄ at 1.6 Å", "Sb₂Te ends, before relaxing and in one cell of its face, in Sb, Sb at 1.5 Å", "ScAl₃N₄'s indices are on its ordered cell's axes, and its (010) is the (11-20) face of its parent wurtzite"], "other_endings": ["in the same DFT with Sb₂Te ending in Te, Sb at 1.7 Å, which ranks 0.09 J/m² behind: electron barrier 3.44 eV, hole barrier 1.60 eV, dipole +0.07 eV and work of separation 0.47 J/m², with a bare work function of 4.48 eV for Sb₂Te and Te–Sc nearest across (its joined cell's furthest atom, of Al, moved 0.49 Å)"], "bonding": "shortest distance across 2.23 Å (Sb–N, the film's atom first); contacts within 1.17 times their covalent radii and 0.7 Å of both atoms' shortest: Sb–N 1.8 per nm² at 2.23–2.24 Å, Sb–Al 2.7 per nm² at 2.85–2.92 Å, Sb–Sc 1.8 per nm² at 2.92–3.01 Å", "structure": {"cell_A": [[-11.184, 0.0, 0.0], [-5.592, -10.111, 0.0], [0.0, 0.0, 50.4]], "symbols": "Sc Al Al Al N N N N Sc Al Al Al N N N N Sc Al Al Al N N N N Sc Al Al Al N N N N Sc Al Al Al N N N N Sc Al Al Al N N N N Sc Al Al Al N N N N Sc Al Al Al N N N N Sc Al Al Al N N N N Sc Al Al Al N N N N Sc Al Al Al N N N N Sc Al Al Al N N N N Sc Al Al Al N N N N Sc Al Al Al N N N N Sc Al Al Al N N N N Sc Al Al Al N N N N Sc Al Al Al N N N N Sc Al Al Al N N N N Sc Al Al Al N N N N Sc Al Al Al N N N N Sc Al Al Al N N N N Sc Al Al Al N N N N Sc Al Al Al N N N N Sc Al Al Al N N N N Te Sb Te Sb Te Sb Sb Sb Sb Te Sb Te Sb Te Sb Sb Sb Sb Te Sb Te Sb Te Sb Sb Sb Sb Te Sb Te Sb Te Sb Sb Sb Sb Te Sb Te Sb Te Sb Sb Sb Sb Te Sb Te Sb Te Sb Sb Sb Sb Te Sb Te Sb Te Sb Sb Sb Sb", "substrate_atoms": 192, "positions_from_the_learned_potential_A": [[-8.47, -5.12, 7.49], [-6.7, -7.4, 8.06], [-8.17, -9.98, 7.94], [-6.78, -2.45, 7.97], [-6.54, -5.64, 7.77], [-8.33, -8.18, 7.85], [-6.63, -0.71, 7.57], [-8.41, -3.18, 7.85], [-11.16, -0.05, 9.16], [-9.32, -2.51, 9.3], [-11.2, -5.01, 9.26], [-9.35, -7.56, 9.31], [-9.18, -0.6, 9.3], [-11.18, -3.05, 9.31], [-9.46, -5.7, 9.18], [-11.18, -8.08, 9.36], [-8.41, -5.07, 10.84], [-6.5, -7.5, 10.95], [-8.34, -10.08, 10.91], [-6.55, -2.51, 10.93], [-6.41, -5.59, 10.9], [-8.36, -8.1, 10.91], [-6.6, -0.63, 10.84], [-8.4, -2.99, 10.93], [-11.18, -0.0, 12.49], [-9.28, -2.43, 12.49], [-11.15, -5.0, 12.49], [-9.32, -7.57, 12.49], [-9.19, -0.53, 12.49], [-11.14, -3.04, 12.49], [-9.43, -5.7, 12.49], [-11.18, -8.03, 12.49], [-8.39, -5.06, 14.09], [-6.48, -7.49, 14.09], [-8.35, -10.06, 14.09], [-6.53, -2.51, 14.09], [-6.39, -5.58, 14.09], [-8.35, -8.1, 14.09], [-6.63, -0.64, 14.09], [-8.39, -2.98, 14.09], [-11.18, -0.0, 15.69], [-9.28, -2.43, 15.69], [-11.15, -5.0, 15.69], [-9.32, -7.57, 15.69], [-9.19, -0.53, 15.69], [-11.14, -3.04, 15.69], [-9.43, -5.7, 15.69], [-11.18, -8.03, 15.69], [-8.39, -5.06, 17.29], [-6.48, -7.49, 17.29], [-8.35, -10.06, 17.29], [-6.53, -2.51, 17.29], [-6.39, -5.58, 17.29], [-8.35, -8.1, 17.29], [-6.63, -0.64, 17.29], [-8.39, -2.98, 17.29], [-11.18, -0.0, 18.89], [-9.28, -2.43, 18.89], [-11.15, -5.0, 18.89], [-9.32, -7.57, 18.89], [-9.19, -0.53, 18.89], [-11.14, -3.04, 18.89], [-9.43, -5.7, 18.89], [-11.18, -8.03, 18.89], [-8.39, -5.07, 20.51], [-6.49, -7.5, 20.48], [-8.35, -10.07, 20.48], [-6.53, -2.5, 20.47], [-6.39, -5.6, 20.5], [-8.36, -8.1, 20.49], [-6.62, -0.63, 20.52], [-8.38, -2.99, 20.47], [-11.19, -0.04, 22.15], [-9.29, -2.44, 22.03], [-11.16, -5.01, 22.08], [-9.36, -7.56, 22.05], [-9.19, -0.53, 22.07], [-11.16, -3.05, 22.05], [-9.43, -5.69, 22.14], [-11.22, -8.04, 22.07], [-8.38, -5.07, 23.78], [-6.55, -7.56, 23.63], [-8.4, -10.08, 23.68], [-6.55, -2.48, 23.64], [-6.41, -5.67, 23.66], [-8.38, -8.12, 23.64], [-6.68, -0.62, 23.79], [-8.36, -3.0, 23.61], [-0.13, -0.19, 25.5], [-9.4, -2.37, 25.0], [-11.0, -4.93, 25.11], [-9.48, -7.5, 25.06], [-9.41, -0.54, 25.15], [-11.08, -3.11, 25.1], [-9.38, -5.72, 25.4], [-11.16, -8.15, 25.15], [-2.88, -5.12, 7.49], [-12.29, -7.4, 8.06], [-13.76, -9.98, 7.94], [-12.37, -2.45, 7.97], [-12.13, -5.64, 7.77], [-13.92, -8.18, 7.85], [-1.04, -0.71, 7.57], [-2.81, -3.18, 7.85], [-5.57, -0.05, 9.16], [-3.72, -2.51, 9.3], [-5.61, -5.01, 9.26], [-14.95, -7.56, 9.31], [-3.59, -0.6, 9.3], [-5.59, -3.05, 9.31], [-3.86, -5.7, 9.18], [-5.59, -8.08, 9.36], [-2.82, -5.07, 10.84], [-12.09, -7.5, 10.95], [-13.94, -10.08, 10.91], [-12.14, -2.51, 10.93], [-12.0, -5.59, 10.9], [-13.96, -8.1, 10.91], [-1.01, -0.63, 10.84], [-2.81, -2.99, 10.93], [-5.59, -0.0, 12.49], [-3.69, -2.43, 12.49], [-5.56, -5.0, 12.49], [-14.91, -7.57, 12.49], [-3.59, -0.53, 12.49], [-5.55, -3.04, 12.49], [-3.83, -5.7, 12.49], [-5.59, -8.03, 12.49], [-13.98, -5.06, 14.09], [-12.07, -7.49, 14.09], [-13.94, -10.06, 14.09], [-12.12, -2.51, 14.09], [-11.98, -5.58, 14.09], [-13.94, -8.1, 14.09], [-1.04, -0.64, 14.09], [-2.79, -2.98, 14.09], [-5.59, -0.0, 15.69], [-3.69, -2.43, 15.69], [-5.56, -5.0, 15.69], [-14.91, -7.57, 15.69], [-3.59, -0.53, 15.69], [-5.55, -3.04, 15.69], [-3.83, -5.7, 15.69], [-5.59, -8.03, 15.69], [-13.98, -5.06, 17.29], [-12.07, -7.49, 17.29], [-13.94, -10.06, 17.29], [-12.12, -2.51, 17.29], [-11.98, -5.58, 17.29], [-13.94, -8.1, 17.29], [-1.04, -0.64, 17.29], [-2.79, -2.98, 17.29], [-5.59, -0.0, 18.89], [-3.69, -2.43, 18.89], [-5.56, -5.0, 18.89], [-14.91, -7.57, 18.89], [-3.59, -0.53, 18.89], [-5.55, -3.04, 18.89], [-3.83, -5.7, 18.89], [-5.59, -8.03, 18.89], [-13.99, -5.08, 20.52], [-12.09, -7.49, 20.48], [-13.94, -10.06, 20.49], [-12.12, -2.51, 20.47], [-12.0, -5.59, 20.49], [-13.96, -8.09, 20.51], [-1.03, -0.64, 20.51], [-2.79, -3.0, 20.47], [-5.6, -0.0, 22.16], [-3.69, -2.46, 22.02], [-5.56, -5.01, 22.07], [-14.94, -7.57, 22.09], [-3.61, -0.56, 22.06], [-5.56, -3.05, 22.05], [-3.82, -5.69, 22.19], [-5.6, -8.07, 22.08], [-13.98, -5.13, 23.84], [-12.1, -7.54, 23.7], [-14.0, -10.07, 23.7], [-12.13, -2.54, 23.66], [-12.01, -5.62, 23.7], [-14.01, -8.08, 23.74], [-1.08, -0.66, 23.78], [-2.78, -3.06, 23.62], [-11.24, -10.11, 25.46], [-3.87, -2.35, 24.93], [-5.51, -4.93, 25.04], [-15.12, -7.65, 25.23], [-3.75, -0.58, 25.14], [-5.52, -3.13, 25.08], [-3.95, -5.79, 25.55], [-5.73, -8.17, 25.24], [-5.91, -2.6, 42.91], [-6.68, -4.99, 41.24], [-4.24, -4.48, 39.28], [-5.79, -2.52, 37.36], [-6.57, -4.92, 35.67], [-4.22, -4.47, 33.11], [-5.81, -2.52, 31.61], [-6.38, -5.17, 28.44], [-3.68, -4.6, 27.38], [-12.3, -8.38, 42.91], [-7.48, -0.66, 41.24], [-5.04, -0.15, 39.28], [-12.18, -8.3, 37.36], [-7.37, -0.59, 35.67], [-5.02, -0.14, 33.11], [-12.13, -8.28, 31.55], [-7.38, -0.72, 29.3], [-4.82, -0.05, 28.22], [-9.9, -1.16, 42.91], [-10.67, -3.55, 41.24], [-8.24, -3.04, 39.28], [-9.78, -1.08, 37.36], [-10.57, -3.48, 35.67], [-8.21, -3.03, 33.11], [-9.8, -1.08, 31.59], [-10.41, -3.56, 29.23], [-8.1, -3.0, 27.54], [-5.11, -6.93, 42.91], [-5.88, -9.33, 41.24], [-14.63, -8.82, 39.28], [-4.99, -6.86, 37.36], [-5.77, -9.26, 35.67], [-14.6, -8.8, 33.11], [-5.0, -6.87, 31.59], [-5.75, -9.26, 29.0], [-14.36, -8.73, 27.75], [-8.31, -9.82, 42.91], [-3.49, -2.1, 41.24], [-1.05, -1.59, 39.28], [-8.19, -9.74, 37.36], [-3.38, -2.04, 35.67], [-1.02, -1.58, 33.11], [-8.2, -9.81, 31.57], [-3.33, -2.05, 29.52], [-1.03, -1.75, 27.86], [-9.11, -5.49, 42.91], [-9.88, -7.88, 41.24], [-7.44, -7.37, 39.28], [-8.98, -5.41, 37.36], [-9.77, -7.81, 35.67], [-7.41, -7.36, 33.11], [-8.98, -5.44, 31.61], [-9.56, -7.69, 29.34], [-7.06, -7.65, 26.92], [-13.1, -4.04, 42.91], [-13.87, -6.44, 41.24], [-11.43, -5.93, 39.28], [-12.98, -3.97, 37.36], [-13.76, -6.37, 35.67], [-11.41, -5.92, 33.11], [-12.97, -3.97, 31.62], [-13.69, -6.41, 29.33], [-11.29, -5.94, 27.81]], "relaxed_positions_A": [[-8.47, -5.12, 7.49], [-6.7, -7.4, 8.06], [-8.17, -9.98, 7.94], [-6.78, -2.45, 7.97], [-6.54, -5.64, 7.77], [-8.33, -8.18, 7.85], [-6.63, -0.71, 7.57], [-8.41, -3.18, 7.85], [-11.16, -0.05, 9.16], [-9.32, -2.51, 9.3], [-11.2, -5.01, 9.26], [-9.35, -7.56, 9.31], [-9.18, -0.6, 9.3], [-11.18, -3.05, 9.31], [-9.46, -5.7, 9.18], [-11.18, -8.08, 9.36], [-8.41, -5.07, 10.84], [-6.5, -7.5, 10.95], [-8.34, -10.08, 10.91], [-6.55, -2.51, 10.93], [-6.41, -5.59, 10.9], [-8.36, -8.1, 10.91], [-6.6, -0.63, 10.84], [-8.4, -2.99, 10.93], [-11.18, -0.0, 12.49], [-9.28, -2.43, 12.49], [-11.15, -5.0, 12.49], [-9.32, -7.57, 12.49], [-9.19, -0.53, 12.49], [-11.14, -3.04, 12.49], [-9.43, -5.7, 12.49], [-11.18, -8.03, 12.49], [-8.39, -5.06, 14.09], [-6.48, -7.49, 14.09], [-8.35, -10.06, 14.09], [-6.53, -2.51, 14.09], [-6.39, -5.58, 14.09], [-8.35, -8.1, 14.09], [-6.63, -0.64, 14.09], [-8.39, -2.98, 14.09], [-11.18, -0.0, 15.69], [-9.28, -2.43, 15.69], [-11.15, -5.0, 15.69], [-9.32, -7.57, 15.69], [-9.19, -0.53, 15.69], [-11.14, -3.04, 15.69], [-9.43, -5.7, 15.69], [-11.18, -8.03, 15.69], [-8.39, -5.06, 17.29], [-6.48, -7.49, 17.29], [-8.35, -10.06, 17.29], [-6.53, -2.51, 17.29], [-6.39, -5.58, 17.29], [-8.35, -8.1, 17.29], [-6.63, -0.64, 17.29], [-8.39, -2.98, 17.29], [-11.18, -0.0, 18.89], [-9.28, -2.43, 18.89], [-11.15, -5.0, 18.89], [-9.32, -7.57, 18.89], [-9.19, -0.53, 18.89], [-11.14, -3.04, 18.89], [-9.43, -5.7, 18.89], [-11.18, -8.03, 18.89], [-8.39, -5.08, 20.52], [-6.49, -7.51, 20.49], [-8.35, -10.06, 20.49], [-6.53, -2.49, 20.48], [-6.39, -5.6, 20.5], [-8.36, -8.09, 20.49], [-6.61, -0.62, 20.53], [-8.38, -3.0, 20.47], [-11.19, -0.06, 22.18], [-9.28, -2.44, 22.03], [-11.16, -5.01, 22.1], [-9.37, -7.57, 22.06], [-9.19, -0.54, 22.06], [-11.16, -3.04, 22.05], [-9.43, -5.69, 22.14], [-11.22, -8.06, 22.06], [-8.39, -5.08, 23.79], [-6.55, -7.58, 23.63], [-8.41, -10.08, 23.68], [-6.56, -2.49, 23.66], [-6.42, -5.69, 23.65], [-8.38, -8.13, 23.63], [-6.7, -0.64, 23.81], [-8.37, -3.02, 23.61], [-0.16, -0.21, 25.53], [-9.42, -2.38, 25.02], [-11.01, -4.95, 25.16], [-9.47, -7.54, 25.07], [-9.44, -0.56, 25.13], [-11.08, -3.13, 25.1], [-9.38, -5.75, 25.41], [-11.14, -8.2, 25.12], [-2.88, -5.12, 7.49], [-12.29, -7.4, 8.06], [-13.76, -9.98, 7.94], [-12.37, -2.45, 7.97], [-12.13, -5.64, 7.77], [-13.92, -8.18, 7.85], [-1.04, -0.71, 7.57], [-2.81, -3.18, 7.85], [-5.57, -0.05, 9.16], [-3.72, -2.51, 9.3], [-5.61, -5.01, 9.26], [-14.95, -7.56, 9.31], [-3.59, -0.6, 9.3], [-5.59, -3.05, 9.31], [-3.86, -5.7, 9.18], [-5.59, -8.08, 9.36], [-2.82, -5.07, 10.84], [-12.09, -7.5, 10.95], [-13.94, -10.08, 10.91], [-12.14, -2.51, 10.93], [-12.0, -5.59, 10.9], [-13.96, -8.1, 10.91], [-1.01, -0.63, 10.84], [-2.81, -2.99, 10.93], [-5.59, -0.0, 12.49], [-3.69, -2.43, 12.49], [-5.56, -5.0, 12.49], [-14.91, -7.57, 12.49], [-3.59, -0.53, 12.49], [-5.55, -3.04, 12.49], [-3.83, -5.7, 12.49], [-5.59, -8.03, 12.49], [-13.98, -5.06, 14.09], [-12.07, -7.49, 14.09], [-13.94, -10.06, 14.09], [-12.12, -2.51, 14.09], [-11.98, -5.58, 14.09], [-13.94, -8.1, 14.09], [-1.04, -0.64, 14.09], [-2.79, -2.98, 14.09], [-5.59, -0.0, 15.69], [-3.69, -2.43, 15.69], [-5.56, -5.0, 15.69], [-14.91, -7.57, 15.69], [-3.59, -0.53, 15.69], [-5.55, -3.04, 15.69], [-3.83, -5.7, 15.69], [-5.59, -8.03, 15.69], [-13.98, -5.06, 17.29], [-12.07, -7.49, 17.29], [-13.94, -10.06, 17.29], [-12.12, -2.51, 17.29], [-11.98, -5.58, 17.29], [-13.94, -8.1, 17.29], [-1.04, -0.64, 17.29], [-2.79, -2.98, 17.29], [-5.59, -0.0, 18.89], [-3.69, -2.43, 18.89], [-5.56, -5.0, 18.89], [-14.91, -7.57, 18.89], [-3.59, -0.53, 18.89], [-5.55, -3.04, 18.89], [-3.83, -5.7, 18.89], [-5.59, -8.03, 18.89], [-13.99, -5.09, 20.53], [-12.08, -7.5, 20.48], [-13.94, -10.05, 20.49], [-12.12, -2.51, 20.47], [-11.99, -5.59, 20.5], [-13.96, -8.08, 20.51], [-1.02, -0.63, 20.52], [-2.79, -3.01, 20.46], [-5.6, -0.02, 22.2], [-3.69, -2.46, 22.03], [-5.56, -5.0, 22.08], [-14.95, -7.57, 22.1], [-3.6, -0.56, 22.05], [-5.57, -3.04, 22.06], [-3.83, -5.69, 22.2], [-5.6, -8.09, 22.08], [-13.98, -5.15, 23.87], [-12.1, -7.55, 23.7], [-14.01, -10.07, 23.71], [-12.13, -2.55, 23.67], [-12.01, -5.64, 23.71], [-14.01, -8.09, 23.74], [-1.09, -0.67, 23.8], [-2.78, -3.09, 23.62], [-11.25, -10.14, 25.5], [-3.88, -2.38, 24.95], [-5.52, -4.97, 25.05], [-15.12, -7.67, 25.24], [-3.78, -0.61, 25.11], [-5.52, -3.17, 25.07], [-3.95, -5.82, 25.55], [-5.73, -8.18, 25.25], [-5.97, -2.57, 43.01], [-6.74, -4.96, 41.34], [-4.3, -4.45, 39.37], [-5.85, -2.49, 37.46], [-6.63, -4.9, 35.77], [-4.28, -4.44, 33.2], [-5.86, -2.49, 31.7], [-6.36, -5.12, 28.5], [-3.69, -4.56, 27.38], [-12.36, -8.35, 43.01], [-7.54, -0.63, 41.34], [-5.1, -0.12, 39.37], [-12.24, -8.27, 37.46], [-7.43, -0.56, 35.77], [-5.07, -0.11, 33.2], [-12.21, -8.27, 31.65], [-7.41, -0.73, 29.34], [-4.85, -0.04, 28.3], [-9.96, -1.13, 43.01], [-10.73, -3.52, 41.34], [-8.29, -3.01, 39.37], [-9.84, -1.05, 37.46], [-10.62, -3.45, 35.77], [-8.27, -3.0, 33.2], [-9.84, -1.06, 31.7], [-10.45, -3.54, 29.3], [-8.14, -3.02, 27.57], [-5.17, -6.9, 43.01], [-5.94, -9.3, 41.34], [-14.68, -8.79, 39.37], [-5.05, -6.83, 37.46], [-5.83, -9.23, 35.77], [-14.66, -8.77, 33.2], [-5.06, -6.84, 31.68], [-5.77, -9.18, 29.05], [-14.37, -8.74, 27.77], [-8.36, -9.79, 43.01], [-3.54, -2.07, 41.34], [-1.1, -1.56, 39.37], [-8.24, -9.72, 37.46], [-3.43, -2.01, 35.77], [-1.08, -1.55, 33.2], [-8.26, -9.76, 31.66], [-3.44, -2.12, 29.58], [-1.07, -1.67, 28.0], [-9.16, -5.46, 43.01], [-9.93, -7.85, 41.34], [-7.49, -7.34, 39.37], [-9.04, -5.38, 37.46], [-9.82, -7.78, 35.77], [-7.47, -7.33, 33.2], [-9.04, -5.42, 31.69], [-9.52, -7.65, 29.38], [-7.09, -7.62, 26.93], [-13.16, -4.01, 43.01], [-13.93, -6.41, 41.34], [-11.49, -5.9, 39.37], [-13.04, -3.94, 37.46], [-13.82, -6.34, 35.77], [-11.46, -5.89, 33.2], [-13.02, -3.93, 31.71], [-13.75, -6.39, 29.35], [-11.32, -5.94, 27.87]], "largest_force_eV_per_A": 0.033}, "notes_on_the_results": {"warnings": ["Sb₂Te has few states at its Fermi level, which its faces, strain or doping can therefore move, and it's calculated without spin–orbit coupling. On this k-mesh its slab shows a gap of 0.14 eV, within which that level is unsure, and the standard errors allow half of it."]}, "run_times": ["structure search with the learned potential PET-MAD and D3 (255 atoms): 662 s on 16 vCPUs (AMD EPYC).", "r²SCAN+rVV10 potentials and edges of a bulk crystal in our DFT code (8 atoms): 4 s on 16 vCPUs (AMD EPYC).", "HSE06 band edges of a bulk crystal in our DFT code (8 atoms): 8 s on 16 vCPUs (AMD EPYC).", "r²SCAN+rVV10 relaxation of a slab in our DFT code, 5 runs (63 to 255 atoms): 59 to 1,237 s each on 16 vCPUs (AMD EPYC, Intel Xeon).", "r²SCAN+rVV10 single point of a slab in our DFT code, 2 runs (255 atoms): 698 to 1,054 s each on 60 vCPUs (AMD EPYC, Intel Xeon).", "r²SCAN+rVV10 single point of a slab in our DFT code, 3 runs (63 to 192 atoms): 128 to 384 s each on 16 vCPUs (AMD EPYC)."]}